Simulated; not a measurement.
{"series": "Adsorption of the secondary amines on β-Si₃N₄(0001) with 6.0 NH₂ and 6.0 NH per nm²", "what_changes": "the alkyl groups", "about": "These values are gathered from the members' own records, and the series may have further members that aren't given here. A pair of members is compared in the methods that have both. The methods disagree on it if two put it in opposite orders, each by more than any stated margin, and it's otherwise too close to tell if one is within that margin. Signs are counted likewise. A percentage is null where the mean size is within the margin. Agreement between methods doesn't show that they're right.", "quantities": [{"quantity": "adsorption energy, in eV", "methods_and_checks": ["Plane-wave PAW DFT, with one adsorbate in a periodic slab's cell. A learned potential proposed the poses, r²SCAN+rVV10 relaxed the best, and the other functionals took its lowest structure, which they relaxed again on metals and left as it was elsewhere, so another form may be lower in them. Each value is for the lowest structure found in which the adsorbate stays whole, counted from the clean slab and the free adsorbate, and is negative for binding. A member that reacted in every start, or in effect in its lowest structure, is missing. Reactions weren't searched for and no barrier was calculated, so a member with no remark on a lower product may be only metastable too. Members can also differ in their cell, as each one's coverage shows, and unlike surfaces in their slab's thickness and in how fully they're ended."], "members": [{"member": "HNMe2", "note": "0.7 per nm²; hydrogen-bonded; its class is unchecked against measurements", "r²SCAN+rVV10": -0.41, "rev-vdW-DF2": -0.35, "RPBE-D3": -0.43, "HSE06-D3": -0.41, "ωB97M-V": -0.41}, {"member": "HNEtMe", "note": "0.7 per nm²; hydrogen-bonded; its class is unchecked against measurements", "r²SCAN+rVV10": -0.44, "rev-vdW-DF2": -0.4, "RPBE-D3": -0.48, "HSE06-D3": -0.46, "ωB97M-V": -0.44}, {"member": "HNEt2", "note": "0.7 per nm²; hydrogen-bonded; its class is unchecked against measurements", "r²SCAN+rVV10": -0.49, "rev-vdW-DF2": -0.44, "RPBE-D3": -0.5, "HSE06-D3": -0.51, "ωB97M-V": -0.51}], "agreement": {"margin": 0.05, "all methods": {"on_each_member's_sign": {"agree": 3, "disagree": 0}, "on_each_pair's_order": {"agree": 1, "disagree": 0, "too_close_to_tell": 2}}, "rev-vdW-DF2 against r²SCAN+rVV10": {"on_each_member's_sign": {"agree": 3, "disagree": 0}, "on_each_pair's_order": {"agree": 1, "disagree": 0, "too_close_to_tell": 2}, "mean_difference": 0.05, "mean_absolute_difference_as_percent_of_the_mean_size": 11.2, "mean_absolute_difference_in_changes_between_members_as_percent_of_their_mean_size": 25.0}, "RPBE-D3 against r²SCAN+rVV10": {"on_each_member's_sign": {"agree": 3, "disagree": 0}, "on_each_pair's_order": {"agree": 1, "disagree": 0, "too_close_to_tell": 2}, "mean_difference": -0.0233, "mean_absolute_difference_as_percent_of_the_mean_size": 5.2, "mean_absolute_difference_in_changes_between_members_as_percent_of_their_mean_size": 37.5}, "HSE06-D3 against r²SCAN+rVV10": {"on_each_member's_sign": {"agree": 3, "disagree": 0}, "on_each_pair's_order": {"agree": 1, "disagree": 0, "too_close_to_tell": 2}, "mean_difference": -0.0133, "mean_absolute_difference_as_percent_of_the_mean_size": 3.0, "mean_absolute_difference_in_changes_between_members_as_percent_of_their_mean_size": 25.0}, "ωB97M-V against r²SCAN+rVV10": {"on_each_member's_sign": {"agree": 3, "disagree": 0}, "on_each_pair's_order": {"agree": 1, "disagree": 0, "too_close_to_tell": 2}, "mean_difference": -0.00667, "mean_absolute_difference_as_percent_of_the_mean_size": 1.5, "mean_absolute_difference_in_changes_between_members_as_percent_of_their_mean_size": 25.0}}}]}